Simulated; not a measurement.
{"formula": "SrPdAl5", "space_group": "P4/mmm", "property": "plasma frequency and Fermi velocity", "method": {"name": "r²SCAN", "program": "The DFT code and BoltzTraP2 26.3.1", "known_error": "In our tests on 28 metals, its plasma frequencies missed the measured ones by 13% in the median and were mostly too high, most of all in the magnets Fe and FeSn, at 1.7 and 2.6 times the measured."}, "notes": ["BoltzTraP2 interpolated the bands from 147 irreducible k-points. The sums over the Fermi surface are at 300 K, without spin–orbit coupling. The plasma frequency is Drude's, unscreened. All electrons are taken to have one mean free path λ, which isn't calculated. Correlations that make electrons heavier are left out."], "values": {"plasma_frequency_eV": 5.09, "rms_fermi_velocity_1e5_m_per_s": 8.66, "resistivity_times_mean_free_path_1e-16_ohm_m2": 17.4, "lowest_plasma_frequency_eV": 3.64, "highest_plasma_frequency_eV": 5.68, "resistivity_times_mean_free_path_along_best_axis_1e-16_ohm_m2": 14.2, "resistivity_times_mean_free_path_along_worst_axis_1e-16_ohm_m2": 30.9}, "structure": {"cell": {"a": 4.401, "c": 7.052}, "sites": [["Sr", "1a", 0, 0, 0], ["Pd", "1b", 0, 0, 0.5], ["Al", "1c", 0.5, 0.5, 0], ["Al", "4i", 0, 0.5, 0.306]], "relaxed_in": "r²SCAN", "starting_structure": "a guess, made by putting other elements into a known structure and scaling its cell"}, "ground_state": {"method": "r²SCAN", "program": "dft", "energy_above_hull_meV_per_atom": 173, "magnetic_order": "none"}, "notes_on_the_results": {"notes": ["The plasma frequency is 5.68 eV in the ab plane and 3.64 along c, with a root mean square of 5.09. On their own k-mesh, these sums have 0.26 states per eV and atom at the Fermi level.", "The resistivity times λ is 14.2 × 10⁻¹⁶ Ω m² in the ab plane and 30.9 along c, with a harmonic mean of 17.4."]}, "run_times": {"this_property": ["r²SCAN single point with band energies, 2 runs (7 atoms, 384 k-points): 6 s (bands at 65 k-points) and 11 s (bands at 147 k-points) on 4 vCPUs (AMD EPYC).", "r²SCAN single point with band energies (7 atoms, 384 k-points, bands at 320 k-points): 7 s on 16 vCPUs (AMD EPYC).", "BoltzTraP2, band interpolation and Boltzmann transport, 2 runs (7 atoms, 5 bands): 7 s (65 irreducible k-points) and 9 s (147 irreducible k-points) on 4 vCPUs (AMD EPYC).", "Together these used 4.1 vCPU-minutes."]}}